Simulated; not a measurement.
{"material": "P-4m2 AlInAs₂(001) [zincblende (100)] on P4₃2₁2 ZnP₂(001)", "family": "junctions of semiconductors and insulators", "design": {"substrate": "ZnP2", "film": "AlInAs2", "fit": 1}, "method": "One abrupt interface between two stoichiometric slabs in vacuum, at 0 K, with the film strained to the substrate. Indices are on the axes of each space group's standard setting. Each crystal was relaxed beforehand in r²SCAN+rVV10 in VASP. The learned potential PET-MAD ranked its faces and endings, and with D3 chose the arrangement, and but for magnetic metals and some other magnets set the film's thinning and inner displacements and each slab's far face, which DFT holds as they are. r²SCAN+rVV10 in our DFT code (PAW, 480 eV, dipole correction) relaxed up to 6 Å on each side of the interface, and the same atoms of each slab alone, for up to three pairs of endings. The values are those of the pair with the highest work of separation less the cost of its two cuts, which is the potential's less what the bare slabs gain in DFT. Band edges are those of the unstrained bulk crystals in HSE06, plus any spin–orbit shift from r²SCAN in VASP, lined up by the atoms' potentials in each slab's middle, and followed to the interface along any field there.", "check_against_measurements": {"summary": "The valence offsets were compared with published measurements on 103 pairs, whatever face was measured, and the conduction offsets on 40, many of them derived from measured gaps. They were 0.91 and 0.93 eV off (root mean square). Half of the valence offsets were within 0.38 eV, but 19 missed by over 1 eV, and the worst by 3.9 eV. Sorted afterwards, those with a face that is said to be made neutral by a partly filled plane, or with a warning of a field, did no better than predicting no change, and those with a gap of over 6 eV were about 1.2 eV off. The work and the dipole are unchecked. About a fifth of the library was added after this comparison: most of its magnets, ordered alloys and semimetals, every crystal of over 24 atoms, and those with Pr, Nd or a noble gas.", "properties": {"valence offset": {"bar": "missed, with a mean error in a change of 0.92 eV, against a bar of 0.35 and 1.76 for predicting no change", "least_change_taken_as_resolved": "0.95 eV"}, "conduction offset": {"bar": "missed, with a mean error in a change of 0.70 eV, against a bar of 0.35 and 1.42 for predicting no change", "least_change_taken_as_resolved": "0.95 eV"}}}, "warnings": ["Under this face, AlInAs₂'s ordered cell has planes with unlike shares of In and Al, where a random alloy's are alike. So its bare levels and the values belong to this ordering and ending, and needn't be the alloy's.", "AlInAs₂ is a small ordered cell, which stands for a crystal whose mixed atoms are usually disordered. Its gap and band edges may differ from a random one's by a few tenths of an eV.", "Nothing tests how far the two crystals would react in time, or whether this interface could be grown. Other faces, endings or oxygen contents can give very different values."], "caution": "Some of these results are doubtful; see the notes after them.", "substrate": {"formula": "ZnP2", "space_group": "P4_32_12", "lattice_lengths_A": [5.037, 5.037, 18.366], "face": "(001)", "cells_in_the_ending": 1, "outer_planes_before_relaxing": "ZnP, P₂ at 1.4 Å, ZnP at 2.7 Å", "on_the_relaxed_bare_face": "each element's outermost atom lies at a depth of 0.0 Å for P and 0.4 Å for Zn", "hse06_gap_eV": 2.12, "r2scan_rvv10_gap_without_spin_orbit_coupling_eV": 1.59, "spin_orbit_coupling_included": true, "bare_ionisation_energy_eV": 5.39, "bare_electron_affinity_eV": 3.26}, "film": {"formula": "AlInAs2", "space_group": "P-4m2", "lattice_lengths_A": [4.14, 4.14, 5.898], "face": "(001)", "cells_in_the_ending": 2, "outer_planes_before_relaxing": "In, As₂ at 1.6 Å, Al₂ at 2.9 Å", "on_the_relaxed_bare_face": "each element's outermost atom lies at a depth of 0.0 Å for In, 0.4 Å for As and 1.9 Å for Al", "note": "The lattice lengths are the unstrained crystal's, and the bare levels the strained film's.", "hse06_gap_eV": 1.4, "r2scan_rvv10_gap_without_spin_orbit_coupling_eV": 1.22, "spin_orbit_coupling_included": true, "bare_ionisation_energy_eV": 4.64, "bare_electron_affinity_eV": 3.24}, "fit": "8 cells of AlInAs₂(001) on 5 of ZnP₂(001), with [110] along [120], in 126.8 Å² and 248 atoms; the film is strained by −3.8% and −3.8% in the plane and +4.0% along its normal", "values": {"valence_offset_eV": 0.8, "conduction_offset_eV": 0.08, "work_of_separation_J_per_m2": 0.55, "shortest_distance_across_A": 2.56, "interface_dipole_eV": 0.05, "alignment": "between types I and II, as the two conduction edges are nearly level"}, "standard_errors": {}, "definitions": {"valence_offset_eV": "The film's valence edge less the substrate's.", "conduction_offset_eV": "The film's conduction edge less the substrate's.", "work_of_separation_J_per_m2": "The energy to part the interface into two relaxed slabs, with the film still strained.", "shortest_distance_across_A": "The shortest distance between an atom of the substrate and one of the film.", "interface_dipole_eV": "How far joining raises the film's levels against the substrate's, from where a common vacuum level puts them."}, "search": ["the learned potential PET-MAD, with D3's dispersion, relaxed 32 placings, and has a work of separation of 0.56 J/m² for this one", "ZnP₂ ends, before relaxing and in one cell of its face, in ZnP, P₂ at 1.4 Å, ZnP at 2.7 Å", "AlInAs₂(001) is made neutral by a partly filled outer plane, and ends, before relaxing and in 2 cells of its face, in In, As₂ at 1.6 Å, Al₂ at 2.9 Å", "AlInAs₂'s indices are on its ordered cell's axes, and its (001) is the (100) face of its parent zincblende"], "other_endings": [], "bonding": "shortest distance across 2.56 Å (In–P, the film's atom first); contacts within 1.17 times their covalent radii and 0.7 Å of both atoms' shortest: In–P 2.4 per nm² at 2.56–2.67 Å, As–Zn 2.4 per nm² at 2.56–2.75 Å, In–Zn 0.8 per nm² at 2.82 Å", "structure": {"cell_A": [[5.037, 10.073, 0.0], [-10.073, 5.037, 0.0], [0.0, 0.0, 56.0]], "symbols": "Zn P P P P Zn Zn P P P P Zn Zn P P P P Zn Zn P P P P Zn Zn P P P P Zn Zn P P P P Zn Zn P P P P Zn Zn P P P P Zn Zn P P P P Zn Zn P P P P Zn Zn P P P P Zn Zn P P P P Zn Zn P P P P Zn Zn P P P P Zn Zn P P P P Zn Zn P P P P Zn Zn P P P P Zn Zn P P P P Zn Zn P P P P Zn Zn P P P P Zn In As As Al Al As As In In As As Al Al As As In In As As Al Al As As In In As As Al Al As As In In As As Al Al As As In In As As Al Al As As In In As As Al Al As As In In As As Al Al As As In In As As Al Al As As In In As As Al Al As As In In As As Al Al As As In In As As Al Al As As In In As As Al Al As As In In As As Al Al As As In In As As Al Al As As In In As As Al Al As As In", "substrate_atoms": 120, "positions_from_the_learned_potential_A": [[-3.0, 9.44, 7.98], [-1.41, 6.05, 7.58], [-2.4, 7.43, 8.93], [-5.0, 5.07, 8.97], [-4.07, 6.63, 10.17], [-0.7, 8.3, 10.32], [-3.29, 5.72, 12.17], [-1.61, 9.07, 12.32], [-0.04, 9.98, 13.52], [-2.48, 7.46, 13.55], [-0.91, 6.56, 14.74], [-4.26, 8.24, 14.9], [-1.84, 5.81, 16.76], [-3.52, 9.16, 16.91], [-2.61, 7.6, 18.11], [-0.1, 10.03, 18.14], [-0.99, 8.45, 19.33], [-4.35, 6.78, 19.48], [-1.81, 9.3, 21.35], [-3.45, 5.97, 21.47], [-5.04, 5.03, 22.62], [-2.53, 7.55, 22.75], [-4.02, 8.48, 23.95], [-0.64, 6.98, 24.19], [-8.04, 4.4, 7.98], [-1.41, 11.08, 7.58], [-2.4, 12.47, 8.93], [-5.0, 10.11, 8.97], [-4.07, 11.66, 10.17], [-5.73, 3.27, 10.32], [-3.29, 10.75, 12.17], [-6.64, 4.04, 12.32], [-5.08, 4.94, 13.52], [-2.48, 12.5, 13.55], [-0.91, 11.59, 14.74], [-4.26, 13.27, 14.9], [-1.84, 10.85, 16.76], [-3.52, 14.2, 16.91], [-2.61, 12.63, 18.11], [-5.13, 5.0, 18.14], [-6.04, 3.43, 19.34], [-4.34, 11.78, 19.5], [-6.89, 4.36, 21.31], [-3.52, 10.96, 21.52], [-5.04, 10.15, 22.86], [-2.64, 12.66, 22.66], [-4.01, 13.63, 24.0], [-0.69, 11.93, 23.7], [2.03, 4.4, 7.98], [-6.44, 6.05, 7.58], [-7.44, 7.43, 8.93], [-10.04, 5.07, 8.97], [-9.1, 6.63, 10.17], [-5.73, 8.3, 10.32], [-8.33, 5.72, 12.17], [-6.64, 9.07, 12.32], [-5.08, 9.98, 13.52], [-7.51, 7.46, 13.55], [-5.95, 6.56, 14.74], [0.77, 3.2, 14.9], [-6.87, 5.81, 16.76], [1.52, 4.12, 16.91], [-7.65, 7.6, 18.11], [-5.13, 10.03, 18.14], [-6.03, 8.47, 19.36], [0.68, 1.74, 19.49], [-6.78, 9.38, 21.42], [-8.58, 6.05, 21.56], [-0.02, 0.04, 22.79], [-7.72, 7.67, 22.79], [0.7, 3.58, 23.86], [-5.77, 6.91, 23.76], [2.03, 9.44, 7.98], [-6.44, 11.08, 7.58], [2.63, 7.43, 8.93], [0.03, 5.07, 8.97], [0.97, 6.63, 10.17], [-5.73, 13.34, 10.32], [1.74, 5.72, 12.17], [3.43, 9.07, 12.32], [-5.08, 15.01, 13.52], [2.56, 7.46, 13.55], [-5.95, 11.59, 14.74], [0.77, 8.24, 14.9], [-6.87, 10.85, 16.76], [1.52, 9.16, 16.91], [2.42, 7.6, 18.11], [4.94, 10.03, 18.14], [4.07, 8.44, 19.32], [0.7, 6.78, 19.49], [3.35, 9.35, 21.32], [1.61, 6.04, 21.51], [-0.05, 5.21, 22.64], [2.56, 7.63, 22.73], [1.04, 8.68, 23.87], [-5.71, 12.02, 24.25], [-3.0, 4.4, 7.98], [-1.41, 1.01, 7.58], [-2.4, 2.39, 8.93], [0.03, 10.11, 8.97], [0.97, 11.66, 10.17], [-0.7, 3.27, 10.32], [1.74, 10.75, 12.17], [-1.61, 4.04, 12.32], [-0.04, 4.94, 13.52], [-2.48, 2.42, 13.55], [-0.91, 1.52, 14.74], [-4.26, 3.2, 14.9], [3.2, 10.85, 16.76], [-3.52, 4.12, 16.91], [-2.61, 2.56, 18.11], [-0.1, 5.0, 18.14], [-0.98, 3.42, 19.32], [0.67, 11.83, 19.45], [-1.78, 4.34, 21.3], [1.66, 11.02, 21.36], [0.1, 10.11, 22.52], [-2.64, 2.6, 22.64], [-4.1, 3.52, 23.95], [-0.98, 1.87, 24.1], [-5.35, 11.15, 48.42], [-5.16, 2.83, 48.13], [-3.03, 11.93, 48.13], [-2.84, 9.9, 46.66], [0.94, 11.16, 46.66], [-0.95, 10.51, 45.23], [-7.25, 4.25, 45.23], [-5.36, 11.16, 43.57], [-1.58, 12.42, 43.57], [-4.73, 2.97, 41.91], [-3.47, 11.79, 41.91], [-2.84, 9.9, 40.51], [0.94, 11.16, 40.51], [-0.95, 10.53, 39.1], [-7.25, 4.23, 39.1], [-5.36, 11.16, 37.44], [-1.58, 12.42, 37.44], [-4.73, 2.97, 35.78], [-3.47, 11.79, 35.78], [-2.84, 9.9, 34.37], [0.94, 11.16, 34.37], [-0.95, 10.53, 32.97], [-7.25, 4.23, 32.97], [-5.36, 11.16, 31.31], [-1.58, 12.42, 31.31], [-4.72, 2.94, 29.6], [-3.45, 11.86, 29.62], [-2.81, 9.93, 28.27], [1.0, 11.16, 28.11], [-0.8, 10.1, 26.66], [-7.34, 4.73, 26.76], [-1.52, 12.48, 26.4], [-7.87, 6.11, 48.42], [-2.64, 7.87, 48.13], [-5.55, 6.9, 48.13], [-5.36, 4.86, 46.66], [-1.58, 6.12, 46.66], [-3.46, 5.48, 45.23], [-4.73, 9.29, 45.23], [-7.88, 6.12, 43.57], [-4.1, 7.38, 43.57], [-2.21, 8.01, 41.91], [-5.99, 6.75, 41.91], [-5.36, 4.86, 40.51], [-1.58, 6.12, 40.51], [-3.47, 5.49, 39.1], [-4.73, 9.27, 39.1], [-7.88, 6.12, 37.44], [-4.1, 7.38, 37.44], [-2.21, 8.01, 35.78], [-5.99, 6.75, 35.78], [-5.36, 4.86, 34.37], [-1.58, 6.12, 34.37], [-3.47, 5.49, 32.97], [-4.73, 9.27, 32.97], [-7.88, 6.12, 31.31], [-4.1, 7.38, 31.31], [-2.2, 7.99, 29.65], [-5.94, 6.74, 29.73], [-5.36, 4.89, 28.26], [-1.68, 6.01, 28.28], [-3.41, 5.18, 26.75], [-4.95, 9.86, 27.04], [-4.09, 7.58, 26.46], [-0.31, 8.63, 48.42], [-0.12, 0.31, 48.13], [2.0, 9.41, 48.13], [2.2, 7.38, 46.66], [-4.1, 13.68, 46.66], [-5.98, 13.03, 45.23], [-2.21, 1.74, 45.23], [-0.32, 8.64, 43.57], [3.46, 9.9, 43.57], [-9.76, 5.49, 41.91], [1.57, 9.27, 41.91], [2.2, 7.38, 40.51], [-4.1, 13.67, 40.51], [-5.99, 13.05, 39.1], [-2.21, 1.71, 39.1], [-0.32, 8.64, 37.44], [3.46, 9.9, 37.44], [-9.76, 5.49, 35.78], [1.57, 9.27, 35.78], [2.2, 7.38, 34.37], [-4.1, 13.67, 34.37], [-5.99, 13.05, 32.97], [-2.21, 1.71, 32.97], [-0.32, 8.64, 31.31], [3.46, 9.9, 31.31], [-9.79, 5.41, 29.65], [1.58, 9.29, 29.59], [2.08, 7.39, 28.14], [-4.13, 13.71, 28.09], [-6.05, 12.74, 26.67], [-2.19, 2.1, 26.59], [2.77, 9.73, 25.65], [-2.83, 3.6, 48.42], [2.4, 5.35, 48.13], [-0.51, 4.38, 48.13], [-0.32, 2.34, 46.66], [-6.62, 8.64, 46.66], [-8.5, 7.99, 45.23], [0.3, 6.77, 45.23], [-2.84, 3.6, 43.57], [0.94, 4.86, 43.57], [-7.25, 10.53, 41.91], [-0.95, 4.23, 41.91], [-0.32, 2.34, 40.51], [-6.62, 8.64, 40.51], [-8.51, 8.01, 39.1], [0.31, 6.75, 39.1], [-2.84, 3.6, 37.44], [0.94, 4.86, 37.44], [-7.25, 10.53, 35.78], [-0.95, 4.23, 35.78], [-0.32, 2.34, 34.37], [-6.62, 8.64, 34.37], [-8.51, 8.01, 32.97], [0.31, 6.75, 32.97], [-2.84, 3.6, 31.31], [0.94, 4.86, 31.31], [2.75, 5.6, 29.69], [-0.92, 4.15, 29.65], [-0.26, 2.24, 28.21], [-6.59, 8.7, 28.45], [-8.17, 7.5, 27.06], [0.03, 6.88, 26.7], [1.11, 4.64, 26.16]], "relaxed_positions_A": [[-3.0, 9.44, 7.98], [-1.41, 6.05, 7.58], [-2.4, 7.43, 8.93], [-5.0, 5.07, 8.97], [-4.07, 6.63, 10.17], [-0.7, 8.3, 10.32], [-3.29, 5.72, 12.17], [-1.61, 9.07, 12.32], [-0.04, 9.98, 13.52], [-2.48, 7.46, 13.55], [-0.91, 6.56, 14.74], [-4.26, 8.24, 14.9], [-1.84, 5.81, 16.76], [-3.52, 9.16, 16.91], [-2.61, 7.6, 18.11], [-0.1, 10.03, 18.14], [-1.0, 8.46, 19.34], [-4.36, 6.79, 19.49], [-1.78, 9.32, 21.37], [-3.46, 6.0, 21.49], [-5.02, 5.05, 22.66], [-2.52, 7.56, 22.78], [-4.01, 8.54, 23.97], [-0.63, 6.99, 24.24], [-8.04, 4.4, 7.98], [-1.41, 11.08, 7.58], [-2.4, 12.47, 8.93], [-5.0, 10.11, 8.97], [-4.07, 11.66, 10.17], [-5.73, 3.27, 10.32], [-3.29, 10.75, 12.17], [-6.64, 4.04, 12.32], [-5.08, 4.94, 13.52], [-2.48, 12.5, 13.55], [-0.91, 11.59, 14.74], [-4.26, 13.27, 14.9], [-1.84, 10.85, 16.76], [-3.52, 14.2, 16.91], [-2.61, 12.63, 18.11], [-5.13, 5.0, 18.14], [-6.05, 3.44, 19.34], [-4.34, 11.79, 19.5], [-6.86, 4.38, 21.33], [-3.5, 10.99, 21.54], [-5.04, 10.17, 22.85], [-2.65, 12.69, 22.68], [-4.0, 13.67, 24.02], [-0.67, 11.99, 23.69], [2.03, 4.4, 7.98], [-6.44, 6.05, 7.58], [-7.44, 7.43, 8.93], [-10.04, 5.07, 8.97], [-9.1, 6.63, 10.17], [-5.73, 8.3, 10.32], [-8.33, 5.72, 12.17], [-6.64, 9.07, 12.32], [-5.08, 9.98, 13.52], [-7.51, 7.46, 13.55], [-5.95, 6.56, 14.74], [0.77, 3.2, 14.9], [-6.87, 5.81, 16.76], [1.52, 4.12, 16.91], [-7.65, 7.6, 18.11], [-5.13, 10.03, 18.14], [-6.04, 8.48, 19.36], [0.68, 1.74, 19.49], [-6.79, 9.41, 21.4], [-8.57, 6.05, 21.55], [-0.01, 0.07, 22.81], [-7.71, 7.69, 22.76], [0.76, 3.59, 23.86], [-5.77, 6.94, 23.77], [2.03, 9.44, 7.98], [-6.44, 11.08, 7.58], [2.63, 7.43, 8.93], [0.03, 5.07, 8.97], [0.97, 6.63, 10.17], [-5.73, 13.34, 10.32], [1.74, 5.72, 12.17], [3.43, 9.07, 12.32], [-5.08, 15.01, 13.52], [2.56, 7.46, 13.55], [-5.95, 11.59, 14.74], [0.77, 8.24, 14.9], [-6.87, 10.85, 16.76], [1.52, 9.16, 16.91], [2.42, 7.6, 18.11], [4.94, 10.03, 18.14], [4.06, 8.45, 19.34], [0.69, 6.79, 19.49], [3.35, 9.37, 21.35], [1.61, 6.08, 21.52], [-0.04, 5.23, 22.67], [2.56, 7.64, 22.76], [1.04, 8.7, 23.91], [-5.71, 12.03, 24.27], [-3.0, 4.4, 7.98], [-1.41, 1.01, 7.58], [-2.4, 2.39, 8.93], [0.03, 10.11, 8.97], [0.97, 11.66, 10.17], [-0.7, 3.27, 10.32], [1.74, 10.75, 12.17], [-1.61, 4.04, 12.32], [-0.04, 4.94, 13.52], [-2.48, 2.42, 13.55], [-0.91, 1.52, 14.74], [-4.26, 3.2, 14.9], [3.2, 10.85, 16.76], [-3.52, 4.12, 16.91], [-2.61, 2.56, 18.11], [-0.1, 5.0, 18.14], [-1.0, 3.43, 19.34], [0.67, 11.83, 19.45], [-1.78, 4.36, 21.32], [1.66, 11.04, 21.38], [0.1, 10.14, 22.56], [-2.62, 2.62, 22.66], [-4.04, 3.56, 23.99], [-0.96, 1.89, 24.14], [-5.33, 11.11, 48.48], [-5.13, 2.79, 48.18], [-3.01, 11.9, 48.18], [-2.81, 9.86, 46.71], [0.96, 11.13, 46.71], [-0.92, 10.48, 45.28], [-7.23, 4.22, 45.28], [-5.34, 11.12, 43.63], [-1.56, 12.38, 43.63], [-4.7, 2.94, 41.96], [-3.45, 11.75, 41.96], [-2.82, 9.86, 40.56], [0.96, 11.12, 40.56], [-0.93, 10.49, 39.15], [-7.23, 4.2, 39.15], [-5.34, 11.12, 37.49], [-1.56, 12.38, 37.49], [-4.7, 2.94, 35.83], [-3.45, 11.75, 35.83], [-2.82, 9.86, 34.43], [0.96, 11.12, 34.43], [-0.93, 10.49, 33.02], [-7.23, 4.2, 33.02], [-5.34, 11.12, 31.36], [-1.56, 12.38, 31.36], [-4.7, 2.94, 29.66], [-3.44, 11.81, 29.69], [-2.76, 9.89, 28.36], [1.01, 11.18, 28.18], [-0.74, 10.06, 26.74], [-7.37, 4.64, 26.79], [-1.56, 12.4, 26.33], [-7.85, 6.08, 48.48], [-2.62, 7.83, 48.18], [-5.53, 6.86, 48.18], [-5.33, 4.82, 46.71], [-1.56, 6.09, 46.71], [-3.44, 5.44, 45.28], [-4.71, 9.25, 45.28], [-7.85, 6.09, 43.63], [-4.08, 7.35, 43.63], [-2.19, 7.97, 41.96], [-5.96, 6.71, 41.96], [-5.34, 4.82, 40.56], [-1.56, 6.08, 40.56], [-3.45, 5.46, 39.15], [-4.71, 9.23, 39.15], [-7.85, 6.09, 37.49], [-4.08, 7.35, 37.49], [-2.19, 7.97, 35.83], [-5.96, 6.71, 35.83], [-5.34, 4.82, 34.43], [-1.56, 6.08, 34.43], [-3.45, 5.46, 33.02], [-4.71, 9.23, 33.02], [-7.85, 6.09, 31.36], [-4.08, 7.35, 31.36], [-2.16, 7.93, 29.7], [-5.93, 6.72, 29.78], [-5.38, 4.86, 28.31], [-1.68, 5.96, 28.32], [-3.43, 5.15, 26.79], [-4.88, 9.81, 27.12], [-4.09, 7.55, 26.44], [-0.29, 8.6, 48.48], [-0.1, 0.28, 48.18], [2.03, 9.38, 48.18], [2.22, 7.34, 46.71], [-4.08, 13.64, 46.71], [-5.96, 12.99, 45.28], [-2.19, 1.7, 45.28], [-0.3, 8.61, 43.63], [3.48, 9.86, 43.63], [-9.74, 5.45, 41.96], [1.59, 9.23, 41.96], [2.22, 7.34, 40.56], [-4.08, 13.64, 40.56], [-5.97, 13.01, 39.15], [-2.19, 1.68, 39.15], [-0.3, 8.61, 37.49], [3.48, 9.86, 37.49], [-9.74, 5.45, 35.83], [1.59, 9.23, 35.83], [2.22, 7.34, 34.43], [-4.08, 13.64, 34.43], [-5.97, 13.01, 33.02], [-2.19, 1.68, 33.02], [-0.3, 8.61, 31.36], [3.48, 9.86, 31.36], [-9.76, 5.37, 29.7], [1.58, 9.28, 29.64], [2.06, 7.36, 28.2], [-4.13, 13.63, 28.17], [-6.07, 12.71, 26.71], [-2.13, 2.07, 26.61], [2.71, 9.7, 25.75], [-2.81, 3.56, 48.48], [2.42, 5.31, 48.18], [-0.49, 4.34, 48.18], [-0.3, 2.31, 46.71], [-6.59, 8.61, 46.71], [-8.48, 7.96, 45.28], [0.33, 6.74, 45.28], [-2.82, 3.57, 43.63], [0.96, 4.83, 43.63], [-7.22, 10.49, 41.96], [-0.93, 4.2, 41.96], [-0.3, 2.31, 40.56], [-6.6, 8.6, 40.56], [-8.48, 7.97, 39.15], [0.33, 6.72, 39.15], [-2.82, 3.57, 37.49], [0.96, 4.83, 37.49], [-7.22, 10.49, 35.83], [-0.93, 4.2, 35.83], [-0.3, 2.31, 34.43], [-6.6, 8.6, 34.43], [-8.48, 7.97, 33.02], [0.33, 6.72, 33.02], [-2.82, 3.57, 31.36], [0.96, 4.83, 31.36], [2.76, 5.59, 29.75], [-0.9, 4.11, 29.69], [-0.21, 2.21, 28.26], [-6.55, 8.7, 28.53], [-8.1, 7.48, 27.11], [0.04, 6.8, 26.72], [1.19, 4.61, 26.17]], "largest_force_eV_per_A": 0.018}, "notes_on_the_results": {"warnings": ["AlInAs₂'s bare levels, and so the dipole, are those of its partly filled plane, and may be far from a real surface's. So may the line-up, where the crystals hardly bond.", "The joined cell has rearranged, moving an atom of In in AlInAs₂ by 1.2 Å, and another search could end elsewhere.", "Alone, the slab of AlInAs₂ has rearranged, moving an atom of In by 1.2 Å, much as in the joined cell. Its bare levels are that slab's, and the work is measured against it."]}, "run_times": ["structure search with the learned potential PET-MAD and D3 (248 atoms): 460 s on 16 vCPUs (AMD EPYC).", "r²SCAN+rVV10 potentials and edges of a bulk crystal in our DFT code, 2 runs (4 to 24 atoms): 4 to 7 s each on 16 vCPUs (AMD EPYC).", "HSE06 band edges of a bulk crystal in our DFT code (24 atoms): 18 s on 60 vCPUs (AMD EPYC).", "HSE06 band edges of a bulk crystal in our DFT code (4 atoms): 7 s on 16 vCPUs (AMD EPYC).", "r²SCAN+rVV10 relaxation of a slab in our DFT code, 3 runs (120 to 248 atoms): 121 to 1,102 s each on 16 vCPUs (Intel Xeon).", "r²SCAN+rVV10 single point of a slab in our DFT code, 3 runs (120 to 248 atoms): 47 to 357 s each on 16 vCPUs (Intel Xeon)."]}